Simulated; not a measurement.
{"title": "Ordered monolayers of R–COOH (R = pentafluorophenyl) on bare AlN(10-10)", "method": "Plane-wave PAW DFT in VASP 6.6.1, at 0 K with no vibrations. rev-vdW-DF2 relaxed the structures, and r²SCAN+rVV10, optB88-vdW and BEEF-vdW are single points on those. The three vdW-DFs use VASP's recommended PAW datasets at 500 eV, and r²SCAN+rVV10 harder ones at 600 eV. The single points have real-space projectors, a dipole correction and on a metal a finer mesh of k-points than the relaxations. Smearing is Gaussian, of 0.15 eV on a metal and otherwise 0.03, and energies are extrapolated to none. At each density, rigid molecules with extended chains were packed from random starts, the learned potential PET-MAD-S with D3 relaxed and varied the best of those, and DFT relaxed the lowest few. The free molecule is the lowest of up to four conformers, with its chain extended. A second search on the potential began from the lowest arrangements of the heads and their protons that it had found with ethyl tails.", "known_errors": "This kind of calculation missed our marks against measured monolayers, each of which was compared at its measured density, or else at the one with the lowest energy per molecule. For 33 layers the change of work function was off by 0.5 to 0.6 eV (69 to 87%, by the functional), mostly too negative, which is about as poor as guessing one value. Only 8 of those were measured from a clean face, and there rev-vdW-DF2 was off by 0.4 eV (56%). The tilts of 22 were off by 23° (109%), mostly too large. The thicknesses of 13 were off by 18%, and the densities of 18 by 19%, both mostly too small. The energies are unchecked. A second, harder search of 55 random layers found a packing over 0.1 eV lower for 3 of them, by up to 0.3 eV (16%). It moved their changes of work function, which depend strongly on the packing, by about 0.14 eV (12%) on average, and by up to 1.6 eV. Finer k-points moved 16 layers' energies by at most 0.02 eV (0.3% on average). The layer is a perfect crystal with at most three molecules in its cell, on a flat face. So small a cell can space the heads unevenly, which overstates a layer's crowding. A real layer has disordered chains, domains and pinholes, and may rebuild the face, as thiolates do on Cu, Ag and Au by binding adatoms. The search started from the stated form of the head, with acidic protons free to move, so another form may be lower. No barrier to forming the layer, or to its falling apart, was calculated. The energies leave out the entropy that a gas loses on binding, and any solvent, so they don't by themselves say which density forms. ", "face": {"name": "bare AlN(10-10)", "made": "The slab was cut from the bulk crystal, with 4 bilayers and a bare, relaxed back. The lowest 2 are held. It keeps the lattice constants of r²SCAN+rVV10, and was relaxed again in each layer's own cell."}, "molecule": {"formula": "C₇HF₅O₂", "smiles": "OC(=O)c1c(F)c(F)c(F)c(F)c1F", "R": "pentafluorophenyl"}, "equation": "R–COOH → RCOO* + H*", "notation": "* marks what is on the face, and a negative energy is downhill from the clean face and the gas. The H* is on one of the face's anions. A tilt is from the face's normal, and the thickness runs from the clean face's highest atom to each molecule's highest, both other than H, and is averaged over the cell's molecules. The change of work function is that of the vacuum level over the face, against that under the slab. It leaves out band bending.", "layers": [{"molecules_per_nm²": 4.32, "area_per_molecule_Å²": 23.2, "molecules_in_the_cell": 2, "k_points": "2×3", "energy_of_the_equation_per_molecule_eV": {"rev-vdW-DF2": -4.39, "r²SCAN+rVV10": -4.77, "optB88-vdW": -4.76, "BEEF-vdW": -4.16}, "energy_per_area_in_rev-vdW-DF2_eV_per_nm²": -19.0, "change_of_work_function_eV": {"rev-vdW-DF2": 0.37, "r²SCAN+rVV10": 0.37, "optB88-vdW": 0.39, "BEEF-vdW": 0.53}, "tilt_of_each_tail_degrees": [13, 30], "thickness_Å": 7.8, "each_molecule's_bonds_to_the_face_Å": ["O–Al 1.84, O–Al 1.89", "O–Al 1.82"], "packings_relaxed_with_the_potential": 474, "DFT's_other_packings_above_it_eV_per_molecule": [0.1, 0.15]}, {"molecules_per_nm²": 3.24, "area_per_molecule_Å²": 30.9, "molecules_in_the_cell": 2, "k_points": "3×2", "energy_of_the_equation_per_molecule_eV": {"rev-vdW-DF2": -4.94, "r²SCAN+rVV10": -5.31, "optB88-vdW": -5.26, "BEEF-vdW": -4.79}, "energy_per_area_in_rev-vdW-DF2_eV_per_nm²": -16.0, "change_of_work_function_eV": {"rev-vdW-DF2": -0.75, "r²SCAN+rVV10": -0.79, "optB88-vdW": -0.74, "BEEF-vdW": -0.64}, "tilt_of_each_tail_degrees": [34, 35], "thickness_Å": 7.0, "each_molecule's_bonds_to_the_face_Å": ["O–Al 1.87, O–Al 1.91", "O–Al 1.86, O–Al 1.91"], "packings_relaxed_with_the_potential": 471, "DFT's_other_packings_above_it_eV_per_molecule": [0.05, 0.05]}, {"molecules_per_nm²": 2.59, "area_per_molecule_Å²": 38.6, "molecules_in_the_cell": 2, "k_points": "2×3", "energy_of_the_equation_per_molecule_eV": {"rev-vdW-DF2": -4.85, "r²SCAN+rVV10": -5.22, "optB88-vdW": -5.11, "BEEF-vdW": -4.65}, "energy_per_area_in_rev-vdW-DF2_eV_per_nm²": -12.6, "change_of_work_function_eV": {"rev-vdW-DF2": -0.75, "r²SCAN+rVV10": -0.8, "optB88-vdW": -0.75, "BEEF-vdW": -0.65}, "tilt_of_each_tail_degrees": [23, 30], "thickness_Å": 7.3, "each_molecule's_bonds_to_the_face_Å": ["O–Al 1.86, O–Al 1.91", "O–Al 1.87, O–Al 1.90"], "packings_relaxed_with_the_potential": 437, "DFT's_other_packings_above_it_eV_per_molecule": [0.01, 0.03]}], "between_the_densities": {"molecules_per_nm²_with_the_lowest_energy_per_molecule": {"rev-vdW-DF2": 3.24, "r²SCAN+rVV10": 3.24, "optB88-vdW": 3.24, "BEEF-vdW": 3.24}, "one_density_is_within_0.05_eV_of_the_lowest_in_every_method": true, "energy_of_each_added_molecule_eV": {"from 2.59 to 3.24 per nm²": {"rev-vdW-DF2": -5.3, "r²SCAN+rVV10": -5.6, "optB88-vdW": -5.9, "BEEF-vdW": -5.3}, "from 3.24 to 4.32 per nm²": {"rev-vdW-DF2": -2.7, "r²SCAN+rVV10": -3.1, "optB88-vdW": -3.3, "BEEF-vdW": -2.3}}, "note": "An added molecule's energy is a small difference between two layers, which magnifies their errors several times."}, "structure_of_one_layer": {"molecules_per_nm²": 3.24, "cell_Å": [[5.476, 2.924, 0.0], [-4.685, 8.773, 0.0], [0.0, 0.0, 36.0]], "atoms_Å": ["Al 4.04 2.31 1.20 held", "N 3.22 3.86 1.00 held", "Al -1.16 2.18 1.76 held", "N -2.06 3.85 1.84 held", "Al -0.01 0.02 3.68 held", "N -0.90 1.68 3.64 held", "Al 0.20 2.93 4.51 held", "N -0.70 4.60 4.53 held", "Al 1.36 0.75 6.34", "N 0.47 2.42 6.33", "Al -3.52 6.60 7.22", "N -4.41 8.28 7.24", "Al -2.30 4.41 9.05", "N -3.25 6.06 9.00", "Al -2.17 7.28 9.89", "N -3.02 8.96 9.89", "Al 1.70 6.70 1.20 held", "N 0.88 8.24 1.00 held", "Al -3.50 6.56 1.76 held", "N -4.40 8.24 1.84 held", "Al -2.35 4.41 3.68 held", "N -3.24 6.07 3.64 held", "Al -2.15 7.31 4.51 held", "N -3.04 8.99 4.53 held", "Al -0.98 5.12 6.35", "N -1.87 6.80 6.34", "Al -1.17 2.20 7.25", "N -2.08 3.86 7.24", "Al -4.73 8.76 9.07", "N -0.88 1.69 9.11", "Al 0.18 3.05 9.89", "N -0.71 4.62 9.91", "Al 1.31 0.85 1.20 held", "N 0.48 2.39 1.00 held", "Al 1.58 3.64 1.76 held", "N 0.68 5.31 1.84 held", "Al 2.73 1.48 3.68 held", "N 1.84 3.15 3.64 held", "Al 2.93 4.39 4.51 held", "N 2.04 6.07 4.53 held", "Al 4.10 2.20 6.35", "N 3.21 3.88 6.34", "Al -0.77 8.05 7.25", "N -1.68 9.71 7.23", "Al 0.35 5.83 9.07", "N -0.49 7.54 9.11", "Al 0.57 8.89 9.89", "N -0.32 10.46 9.90", "Al -1.04 5.24 1.20 held", "N -1.86 6.78 1.00 held", "Al -0.77 8.03 1.76 held", "N -1.66 9.70 1.84 held", "Al 0.39 5.87 3.68 held", "N -0.50 7.53 3.64 held", "Al 0.59 8.78 4.51 held", "N -0.30 10.45 4.53 held", "Al 1.76 6.59 6.34", "N 0.86 8.27 6.33", "Al 1.56 3.67 7.22", "N 0.67 5.36 7.24", "Al -1.91 10.26 9.04", "N 1.84 3.14 9.00", "Al 2.92 4.35 9.89", "N 2.06 6.03 9.89", "O 0.86 2.62 11.62", "C 1.96 2.99 12.16", "O 2.78 3.84 11.68", "C 2.33 2.33 13.45", "C 3.67 2.07 13.78", "F 4.69 2.46 13.00", "C 4.01 1.36 14.93", "F 5.30 1.08 15.20", "C 3.01 0.92 15.80", "F 3.33 0.23 16.91", "C 1.67 1.20 15.51", "F 0.71 0.80 16.36", "C 1.35 1.88 14.35", "F 0.04 2.15 14.14", "O -2.35 6.77 11.67", "C -3.16 5.92 12.17", "O -4.26 5.54 11.64", "C -2.74 5.29 13.46", "C -1.80 5.90 14.30", "F -1.34 7.15 14.05", "C -1.31 5.28 15.44", "F -0.41 5.91 16.22", "C -1.77 4.01 15.78", "F -1.28 3.39 16.87", "C -2.71 3.37 14.98", "F -3.14 2.13 15.29", "C -3.20 4.02 13.85", "F -4.10 3.33 13.11", "H 1.88 6.30 10.87", "H -3.20 9.24 10.87"]}, "run_times": ["rev-vdW-DF2 relaxation of a molecule in VASP, with the learned potential PET-MAD-S choosing the steps, 2 runs (15 atoms): 304 to 451 s each on 32 vCPUs (AMD EPYC).", "single points of a molecule in VASP, in rev-vdW-DF2, optB88-vdW, BEEF-vdW (15 atoms): 378 s on 32 vCPUs (AMD EPYC).", "single points of a molecule in VASP, in r²SCAN+rVV10 (15 atoms): 400 s on 32 vCPUs (AMD EPYC).", "search over packings with the learned potential PET-MAD-S and D3, 18 runs (70 to 110 atoms): 354 to 1,234 s each on 32 vCPUs (AMD EPYC, Intel Xeon).", "rev-vdW-DF2 relaxation in VASP, with the learned potential PET-MAD-S choosing the steps, 16 runs (64 to 110 atoms): 232 to 735 s each on 32 vCPUs (AMD EPYC, Intel Xeon).", "rev-vdW-DF2 relaxation in VASP, with the learned potential PET-MAD-S choosing the steps, 3 runs (48 atoms): 300 to 737 s each on 16 vCPUs (AMD EPYC).", "single points in VASP, in rev-vdW-DF2, optB88-vdW, BEEF-vdW, 5 runs (64 to 110 atoms): 254 to 580 s each on 32 vCPUs (AMD EPYC, Intel Xeon).", "single points in VASP, in r²SCAN+rVV10, 6 runs (48 to 110 atoms): 333 to 1,940 s each on 32 vCPUs (AMD EPYC, Intel Xeon).", "single points in VASP, in rev-vdW-DF2, with spin, 3 runs (78 to 110 atoms): 288 to 609 s each on 32 vCPUs (AMD EPYC).", "single points in VASP, in rev-vdW-DF2, optB88-vdW, BEEF-vdW (48 atoms): 432 s on 16 vCPUs (AMD EPYC)."]}